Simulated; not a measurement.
{"subject": "Segregation of C to the Σ11 (113)[1-10] symmetric tilt boundary of Rh (fcc)", "series": ["Guests at the Σ11 (113)[1-10] symmetric tilt boundary of Rh (fcc), in which the guest changes", "C at the grain boundaries of Rh (fcc), in which the boundary changes", "C at the Σ11 (113)[1-10] symmetric tilt boundary of fcc metals, in which the host changes"], "method": "Plane-wave PAW r²SCAN, at a cutoff of 450 eV, with no spin–orbit coupling, zero-point energy or entropy. The periodic cell has 168 sites and one guest for every 0.84 nm² of the boundary, 8.9 Å from its images. Its size is fixed, and its second boundary, whose atoms are held, is 13.9 Å away. The learned potential PET-MAD proposed forms at the boundary from 46 starts. r²SCAN relaxed 7 of those forms, mostly the likeliest to be lowest. The perfect crystal, in a cell of 108 sites, was searched likewise. The starts had the guest both on sites and in holes, and an atom that it replaces goes to the perfect crystal. A guest beside a vacancy wasn't tried, and a large one may lie lower there. Relaxations ran to 0.015 eV/Å, looser than the program's default, on 5 k-points with a Gaussian smearing of 0.25 eV. Each energy is a single point on 24 k-points, at a smearing of 0.15 eV, with a search for lower electronic states, extrapolated to no smearing. In those the program solves a few k-points and interpolates to the rest, which isn't its default, and the search's trials take a coarser mesh. The other cells' meshes are about as dense. The other methods are such single points on r²SCAN's lowest structures, scaled to their own volume of Rh: PBEsol (390 eV, lengths × 0.9943) and RPBE (390 eV, lengths × 1.0142). Neighbours are an element's atoms up to 1.25 times as far as its nearest. A segregation energy is a form's energy less that of the guest's lowest form in the perfect crystal, so a negative one means that the boundary binds it. Whether the guest would dissolve or precipitate isn't tested.", "known_errors": "In our tests on 14 cases in metals, twice the area moved the lowest segregation energy by 0.04 eV on average (6% of the mean size, and at most 0.20 eV), and the change in the work of separation by 0.05 eV on average (5% of the mean size, and at most 0.39 eV). Harder searches on other potentials found a form over 0.05 eV lower, in the bulk or at the boundary, in none of 40 random cases, and on the faces in 1 of 40.", "lab_check": "This sort missed its lab check, of segregation energies in metals. Differences between guests' enthalpies in one metal were off by 0.43 eV, or 139% of their measured size. The median of three of our higher-energy boundaries stood for a polycrystal. Ours is the lowest site's energy at 0 K, while a measurement is made hot, and averages over many sites.", "clean_boundary": {"method": "r²SCAN", "crystal": "fcc", "sigma": 11, "disorientation_deg": 50.48, "energy_J_m2": 0.515, "excess_volume_A": 0.12, "work_of_separation_J_m2": 4.86, "roomiest_hole_radius_A": 2.05, "roomiest_hole_radius_in_the_bulk_A": 1.9, "repeat_in_coincidence_cells": 1, "found_by": "A search of 3,020 trials on interatomic potentials, ranked by the learned PET-MAD, varied the grains' slide, the boundary's number of atoms and its repeat, at the crystal's composition. r²SCAN relaxed the lowest candidates, and this is the lowest of those that ended soundly, or the simplest that ties with it."}, "in_the_perfect_crystal": [{"form": "interstitial", "r²SCAN": {"nearest_site_of_the_clean_cell_A": 1.9, "guest_to_neighbours_A": {"Rh": [2.0, 2.0, 2.0, 2.0, 2.0, 2.0]}, "guest_Voronoi_volume_A3": 8.0, "largest_move_of_the_host_A": 0.1, "guest_Bader_charge_e": -0.59}}, {"form": "off its site, with one Rh site left empty 1.9 Å away", "r²SCAN": {"site_without_the_guest": {"neighbours": "12 Rh at a mean 2.69 Å", "Voronoi_volume_A3": 13.7}, "guest_off_that_site_A": 1.86, "guest_to_neighbours_A": {"Rh": [1.96, 1.96, 1.96, 1.96, 2.0]}, "guest_Voronoi_volume_A3": 10.8, "largest_move_of_the_host_A": 0.08, "guest_Bader_charge_e": -0.52, "above_the_lowest_eV": 1.32}}], "at_the_boundary": [{"form": "interstitial, on the plane", "such_places_per_nm2": 8.35, "r²SCAN": {"nearest_site_of_the_clean_cell_A": 2.04, "guest_to_neighbours_A": {"Rh": [2.06, 2.06, 2.08, 2.08, 2.08, 2.08]}, "guest_Voronoi_volume_A3": 8.6, "largest_move_of_the_host_A": 0.09, "guest_Bader_charge_e": -0.59, "segregation_energy_eV": -0.3}}, {"form": "interstitial, 0.7 Å from the plane", "such_places_per_nm2": 16.7, "r²SCAN": {"nearest_site_of_the_clean_cell_A": 1.87, "guest_to_neighbours_A": {"Rh": [1.99, 1.99, 1.99, 1.99, 1.99]}, "guest_Voronoi_volume_A3": 8.8, "largest_move_of_the_host_A": 0.12, "guest_Bader_charge_e": -0.55, "segregation_energy_eV": -0.21}}, {"form": "interstitial, 1.8 Å from the plane", "such_places_per_nm2": 16.7, "r²SCAN": {"nearest_site_of_the_clean_cell_A": 1.88, "guest_to_neighbours_A": {"Rh": [1.99, 1.99, 1.99, 1.99, 2.01, 2.04]}, "guest_Voronoi_volume_A3": 8.0, "largest_move_of_the_host_A": 0.12, "guest_Bader_charge_e": -0.59, "segregation_energy_eV": -0.07}}, {"form": "interstitial, 2.9 Å from the plane", "such_places_per_nm2": 16.7, "r²SCAN": {"nearest_site_of_the_clean_cell_A": 1.87, "guest_to_neighbours_A": {"Rh": [1.98, 1.99, 1.99, 2.0, 2.01, 2.02]}, "guest_Voronoi_volume_A3": 8.0, "largest_move_of_the_host_A": 0.13, "guest_Bader_charge_e": -0.59, "segregation_energy_eV": 0.04}}, {"form": "interstitial, on the plane", "such_places_per_nm2": 8.35, "r²SCAN": {"nearest_site_of_the_clean_cell_A": 1.8, "guest_to_neighbours_A": {"Rh": [1.95, 1.96, 1.96, 1.96, 1.96]}, "guest_Voronoi_volume_A3": 9.0, "largest_move_of_the_host_A": 0.15, "guest_Bader_charge_e": -0.52, "segregation_energy_eV": 0.21}}, {"form": "interstitial, on the plane", "such_places_per_nm2": 8.35, "r²SCAN": {"nearest_site_of_the_clean_cell_A": 1.61, "guest_to_neighbours_A": {"Rh": [1.87, 1.87, 1.87, 1.88]}, "guest_Voronoi_volume_A3": 9.3, "largest_move_of_the_host_A": 0.26, "guest_Bader_charge_e": -0.43, "segregation_energy_eV": 0.39}}], "lowest_form": {"segregation_energy_eV": {"r²SCAN": -0.3, "PBEsol": -0.42, "RPBE": -0.23}, "agreement": "The methods agree on the sign. In r²SCAN, PBEsol and RPBE the boundary binds the guest. They span 0.19 eV, or 45% of the largest."}, "cohesion": {"method": "The cell is parted at the weakest cut that was found for the clean boundary (others may be as weak) by 13 Å of vacuum, with a dipole correction, and relaxed. The change in the work of separation is the guest's energy on the faces less that in its lowest form at the boundary (Rice and Wang's measure), so a positive one strengthens it and a negative one embrittles it. This is ideal brittle parting, with no plasticity, and it matters only as far as the guest gathers there. r²SCAN relaxed 3 of the potential's forms on the faces.", "lab_check": "This sort passed its lab check, of the sign of a guest's effect on cohesion in metals. Most of those measurements are loose, and the size of the change is unchecked.", "with_the_guest_in_its_lowest_form_on_or_just_under_either_face": {"form": "added, 0.2 Å beneath the outermost plane of a face", "r²SCAN": {"guest_to_neighbours_A": {"Rh": [1.97, 1.97, 1.98, 1.98, 2.1]}, "largest_move_of_the_host_A": 0.17, "guest_Bader_charge_e": -0.56, "change_in_work_function_eV": 0.02, "segregation_energy_eV": -1.13}, "change_in_work_of_separation_eV_per_guest": {"r²SCAN": -0.82, "PBEsol": -0.73, "RPBE": -0.75}, "at_this_coverage": {"r²SCAN": {"J_m2": -0.16, "percent_of_the_clean_work": -3.2}}, "agreement": "The methods agree on the sign. In r²SCAN, PBEsol and RPBE it lowers the work of separation of the boundary. They span 0.09 eV, or 11% of the largest."}, "with_the_guest_left_where_that_cut_finds_it": "the same form"}, "structure": {"about": "The lowest form at the boundary, relaxed in r²SCAN, in Å, from the guest outwards. The boundary is normal to z.", "cell": [[9.406, 4.457, 0.0], [0.0, 8.913, 0.0], [0.0, 0.0, 27.75]], "atoms": "C 0.00 0.00 0.00; Rh 1.35 1.56 0.00; Rh -1.35 1.56 0.00; Rh 1.36 -0.91 1.29; Rh -1.36 -0.91 -1.29; Rh -1.36 -0.91 1.29; Rh 1.36 -0.91 -1.29; Rh 0.00 1.16 2.40; Rh 0.00 1.16 -2.40; Rh 0.00 -2.97 0.00; Rh -2.71 1.15 2.36; Rh -2.71 1.15 -2.36; Rh 2.71 1.15 2.36; Rh 2.71 1.15 -2.36; Rh 0.00 -1.31 3.55; Rh 0.00 -1.31 -3.56; Rh 0.00 3.59 1.28; Rh 0.00 3.59 -1.28; Rh 2.70 -2.92 0.00; Rh -2.70 -2.92 0.00; Rh -1.35 -3.32 2.35; Rh 1.35 -3.32 2.35; Rh -1.35 -3.32 -2.35; Rh 1.35 -3.32 -2.35; Rh -4.02 -0.88 -1.27; Rh -4.03 -0.88 1.27; Rh 4.03 -0.88 1.27; Rh 4.03 -0.88 -1.27; Rh 4.02 1.55 0.00; Rh -4.02 1.55 0.00; Rh -2.69 -1.29 3.53; Rh 2.69 -1.29 3.53; Rh -2.69 -1.29 -3.53; Rh 2.69 -1.29 -3.53; Rh 2.69 3.58 1.27; Rh 2.69 3.58 -1.27; Rh -1.35 0.73 4.66; Rh 1.35 0.73 4.66; Rh -1.35 0.73 -4.66; Rh 1.35 0.73 -4.66; Rh -1.35 3.16 3.52; Rh 1.35 3.16 3.52; Rh -1.35 3.16 -3.52; Rh 1.35 3.16 -3.52; Rh -4.03 -3.31 2.33; Rh -4.03 -3.31 -2.33; Rh 0.00 -3.73 -4.66; Rh 0.00 -3.73 4.66; Rh -2.69 -5.33 -1.27; Rh -2.69 -5.33 1.27; Rh -1.35 -1.70 5.81; Rh 1.35 -1.70 5.81; Rh -1.35 -1.70 -5.81; Rh 1.35 -1.70 -5.81; Rh -4.03 0.73 4.66; Rh -4.03 0.74 -4.66; Rh 4.04 0.73 4.66; Rh 4.04 0.74 -4.66; Rh 4.04 3.16 3.51; Rh 4.04 3.16 -3.51; Rh 0.00 2.76 5.80; Rh 0.00 2.76 -5.80; Rh -2.69 -3.72 -4.66; Rh -2.69 -3.72 4.66; Rh 0.00 0.33 6.95; Rh 0.00 0.33 -6.95; Rh -2.69 2.76 5.80; Rh -2.68 2.76 -5.80; Rh 2.69 2.76 5.80; Rh 2.69 2.76 -5.80; Rh -4.03 -1.70 5.81; Rh -4.03 -1.70 -5.81; Rh 4.04 -1.70 5.81; Rh 4.04 -1.70 -5.81; Rh 4.03 5.60 -2.33; Rh 4.03 5.60 2.33; Rh -2.69 0.33 6.95; Rh -2.69 0.33 -6.95; Rh 2.69 0.33 6.95; Rh 2.69 0.33 -6.95; Rh 2.69 5.19 4.66; Rh 2.69 5.19 -4.66; Rh -4.03 -5.75 3.51; Rh -4.03 -5.75 -3.52; Rh -1.34 -4.13 6.95; Rh -1.34 -4.13 -6.95; Rh 0.00 -2.11 8.09; Rh 0.00 -2.11 -8.09; Rh 1.34 2.35 8.09; Rh -1.34 2.35 8.09; Rh -1.34 2.35 -8.09; Rh 1.34 2.35 -8.09; Rh 1.35 4.78 6.95; Rh 1.35 4.78 -6.95; Rh -2.69 -2.11 8.09; Rh -2.69 -2.11 -8.09; Rh 2.69 -2.11 8.09; Rh 2.69 -2.11 -8.09; Rh -4.03 -4.13 6.95; Rh -4.03 -4.13 -6.95; Rh -1.34 -0.08 9.23; Rh 1.35 -0.08 9.24; Rh -1.34 -0.08 -9.24; Rh 1.35 -0.08 -9.24; Rh -4.03 2.35 8.09; Rh -4.03 2.35 -8.09; Rh 4.03 2.35 8.09; Rh 4.03 2.35 -8.09; Rh 4.03 4.78 6.95; Rh 4.03 4.78 -6.95; Rh -4.03 -0.08 9.24; Rh -4.03 -0.08 -9.24; Rh 4.03 -0.08 9.24; Rh 4.03 -0.08 -9.24; Rh 0.00 4.38 9.24; Rh 0.00 4.37 -9.24; Rh 0.00 1.95 -10.37; Rh 0.00 1.95 10.37; Rh 2.69 4.37 9.24; Rh 2.69 4.37 -9.24; Rh -2.69 -4.54 9.24; Rh -2.68 -4.54 -9.24; Rh -1.34 -2.51 -10.37; Rh -1.34 -2.51 10.37; Rh 1.35 -2.51 10.37; Rh 1.35 -2.51 -10.37; Rh -2.68 1.95 -10.37; Rh -2.69 1.95 10.37; Rh 2.69 1.95 10.37; Rh 2.69 1.95 -10.37; Rh -4.03 -2.51 -10.37; Rh -4.03 -2.51 10.37; Rh 4.03 -2.51 10.37; Rh 4.03 -2.51 -10.37; Rh 0.00 -0.49 11.55; Rh 0.00 -0.49 -11.55; Rh -2.69 -0.49 11.55; Rh -2.69 -0.49 -11.55; Rh 2.69 -0.49 11.55; Rh 2.69 -0.49 -11.55; Rh 1.34 3.97 11.55; Rh 1.35 3.97 -11.55; Rh -1.34 -4.94 -11.55; Rh -1.34 -4.95 11.55; Rh -1.34 1.53 12.61; Rh -1.34 1.53 -12.61; Rh 1.35 1.53 12.61; Rh 1.35 1.53 -12.61; Rh 4.03 3.97 11.55; Rh 4.03 3.97 -11.55; Rh 0.00 -2.93 12.61; Rh 0.00 -2.93 -12.61; Rh -4.03 -4.94 -11.55; Rh -4.03 -4.95 11.55; Rh -2.68 -2.93 12.61; Rh -2.68 -2.93 -12.61; Rh 2.69 -2.93 12.61; Rh 2.69 -2.93 -12.61; Rh -4.03 1.53 12.61; Rh -4.03 1.53 -12.61; Rh 4.03 1.53 12.61; Rh 4.03 1.53 -12.61; Rh -1.34 -0.90 13.87; Rh 1.35 -0.90 13.87; Rh 0.00 3.56 13.87; Rh -4.03 -0.90 13.87; Rh 4.03 -0.90 13.87; Rh 2.69 3.56 13.87; Rh -2.68 -5.36 13.87"}, "run_times": ["relaxations with the learned potential PET-MAD, which propose the guest's sites, 3 runs (108 to 168 atoms): 63 to 336 s each on 16 vCPUs (AMD EPYC, Intel Xeon).", "r²SCAN relaxation, 3 runs (108 to 109 atoms): 100 to 229 s each on 8 vCPUs (AMD EPYC).", "r²SCAN single point, with a search for lower electronic states, in the DFT code, 7 runs (108 to 169 atoms): 33 to 257 s each on one H200.", "PBEsol stresses of the perfect crystal, for its lattice, in the DFT code (1 atoms): 6 s on 16 vCPUs (AMD EPYC).", "PBEsol single point, with a search for lower electronic states, in the DFT code, 2 runs (109 to 168 atoms): 24 to 34 s each on one H100.", "PBEsol single point, with a search for lower electronic states, in the DFT code, 4 runs (108 to 169 atoms): 22 to 43 s each on one H200.", "RPBE stresses of the perfect crystal, for its lattice, in the DFT code (1 atoms): 5 s on 16 vCPUs (AMD EPYC).", "RPBE single point, with a search for lower electronic states, in the DFT code, 2 runs (108 to 109 atoms): 19 to 21 s each on one H200.", "r²SCAN relaxation, 7 runs (168 to 169 atoms): 12 to 20 s each on one H200.", "r²SCAN relaxation, 7 runs (168 to 169 atoms): 10 to 22 s each on one H100.", "r²SCAN single point, with a search for lower electronic states, in the DFT code, 5 runs (168 to 169 atoms): 72 to 300 s each on one H100.", "RPBE single point, with a search for lower electronic states, in the DFT code, 4 runs (168 to 169 atoms): 37 to 51 s each on one H100."]}